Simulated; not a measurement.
{"material": "Fm-3m LaP(100) on Imma Zn₂SnO₄(001) [spinel (100)]", "family": "junctions of semiconductors and insulators", "design": {"substrate": "Zn2SnO4", "film": "LaP", "fit": 1}, "method": "One abrupt interface between two stoichiometric slabs in vacuum, at 0 K, with the film strained to the substrate. Indices are on the axes of each space group's standard setting. Each crystal was relaxed beforehand in r²SCAN+rVV10 in VASP. The learned potential PET-MAD ranked its faces and endings, and with D3 chose the arrangement, and but for magnetic metals and some other magnets set the film's thinning and inner displacements and each slab's far face, which DFT holds as they are. r²SCAN+rVV10 in our DFT code (PAW, 480 eV, dipole correction) relaxed up to 6 Å on each side of the interface, and the same atoms of each slab alone, for up to three pairs of endings. The values are those of the pair with the highest work of separation less the cost of its two cuts, which is the potential's less what the bare slabs gain in DFT. That pair's bare substrate is then looked up in a table, made once beforehand, of the slabs that this library's calculations relaxed for the same cut of that face. The lowest in the same cell and on the same k-mesh is taken, unless one on another mesh, or in a smaller cell that tiles this one, is clearly lower. Any with more paired anions is passed over. The table's slab is run as it stands, in this cell and on this k-mesh, and here it's 0.09 J/m² lower than the search's own. So the work of separation, the substrate's bare levels and the dipole are that slab's. The bare film is the search's own, and may not be its lowest. The field that carries the joined cell's band edges to the interface is still fitted with the search's own slab. Band edges are those of the unstrained bulk crystals in HSE06, plus any spin–orbit shift, lined up by the atoms' potentials in each slab's middle, and followed to the interface along any field there. The spin–orbit shifts of LaP are HSE06's own, on that build. They're how far the whole zone's edges move, against the mean potential, when the coupling is turned on. The spin–orbit shifts of Zn₂SnO₄ are from r²SCAN in VASP.", "check_against_measurements": {"summary": "The valence offsets were compared with published measurements on 103 pairs, whatever face was measured, and the conduction offsets on 40, many of them derived from measured gaps. They were 0.91 and 0.93 eV off (root mean square). Half of the valence offsets were within 0.38 eV, but 19 missed by over 1 eV, and the worst by 3.9 eV. Sorted afterwards, those with a face that is said to be made neutral by a partly filled plane, or with a warning of a field, did no better than predicting no change, and those with a gap of over 6 eV were about 1.2 eV off. The work and the dipole are unchecked. About a fifth of the library was added after this comparison: most of its magnets, ordered alloys and semimetals, every crystal of over 24 atoms, and those with Pr, Nd or a noble gas.", "properties": {"valence offset": {"bar": "missed, with a mean error in a change of 0.92 eV, against a bar of 0.35 and 1.76 for predicting no change", "least_change_taken_as_resolved": "0.95 eV"}, "conduction offset": {"bar": "missed, with a mean error in a change of 0.70 eV, against a bar of 0.35 and 1.42 for predicting no change", "least_change_taken_as_resolved": "0.95 eV"}}}, "known_limit": "Our DFT code often warns that a k-mesh, which is shifted off Γ, lacks the crystal's symmetry. For 107 bulk crystals with that warning, the HSE06 gaps were within 0.1 eV of VASP's. Its effect on the slabs is untested.", "warnings": ["Zn₂SnO₄ is a small ordered cell, which stands for a crystal whose mixed atoms are usually disordered. Its gap and band edges may differ from a random one's by a few tenths of an eV.", "Nothing tests how far the two crystals would react in time, or whether this interface could be grown. Other faces, endings or oxygen contents can give very different values."], "caution": "Some of these results are doubtful; see the notes after them.", "substrate": {"formula": "Zn2SnO4", "space_group": "Imma", "lattice_lengths_A": [5.984, 6.236, 8.66], "face": "(001)", "cells_in_the_ending": 1, "outer_planes_before_relaxing": "Zn, Zn₂O₄ at 0.9 Å, Zn at 1.9 Å", "on_the_relaxed_bare_face": "each element's outermost atom lies at a depth of 0.0 Å for O, 0.3 Å for Zn and 2.9 Å for Sn", "hse06_gap_eV": 2.82, "r2scan_rvv10_gap_without_spin_orbit_coupling_eV": 1.53, "spin_orbit_coupling_included": true, "bare_ionisation_energy_eV": 6.52, "bare_electron_affinity_eV": 3.7}, "film": {"formula": "LaP", "space_group": "Fm-3m", "lattice_lengths_A": [6.05, 6.05, 6.05], "face": "(100)", "cells_in_the_ending": 1, "outer_planes_before_relaxing": "LaP, LaP at 3.0 Å", "on_the_relaxed_bare_face": "each element's outermost atom lies at a depth of 0.0 Å for P and 0.0 Å for La", "note": "The lattice lengths are the unstrained crystal's, and the bare levels the strained film's.", "hse06_gap_eV": 0.07, "r2scan_rvv10_gap_without_spin_orbit_coupling_eV": 0.05, "spin_orbit_coupling_included": true, "bare_ionisation_energy_eV": 4.07, "bare_electron_affinity_eV": 4.0}, "fit": "2 cells of LaP(100) on 1 of Zn₂SnO₄(001), with [010] along [100], in 37.3 Å² and 116 atoms; the film is strained by +3.1% and −1.1% in the plane and +0.1% along its normal", "values": {"valence_offset_eV": 2.71, "conduction_offset_eV": -0.03, "work_of_separation_J_per_m2": 1.59, "shortest_distance_across_A": 2.27, "interface_dipole_eV": 0.27, "alignment": "between types I and II, as the two conduction edges are nearly level"}, "standard_errors": {"valence_offset_eV": 0.2, "conduction_offset_eV": 0.2, "interface_dipole_eV": 0.2}, "definitions": {"valence_offset_eV": "The film's valence edge less the substrate's.", "conduction_offset_eV": "The film's conduction edge less the substrate's.", "work_of_separation_J_per_m2": "The energy to part the interface into two relaxed slabs, with the film still strained.", "shortest_distance_across_A": "The shortest distance between an atom of the substrate and one of the film.", "interface_dipole_eV": "How far joining raises the film's levels against the substrate's, from where a common vacuum level puts them.", "standard_errors": "Rough allowances for tied endings, a field in a slab, charge in r²SCAN's bands or a semimetal's gap on the k-mesh. They aren't statistical, and leave out the method's own error."}, "search": ["the learned potential PET-MAD, with D3's dispersion, relaxed 32 placings of 2 pairs of endings, and has a work of separation of 1.72 J/m² for this one, against its own bare slabs", "Zn₂SnO₄ ends, before relaxing and in one cell of its face, in Zn, Zn₂O₄ at 0.9 Å, Zn at 1.9 Å", "LaP ends, before relaxing and in one cell of its face, in LaP, LaP at 3.0 Å", "Zn₂SnO₄'s indices are on its ordered cell's axes, and its (001) is the (100) face of its parent spinel"], "other_endings": ["with Zn₂SnO₄ ending in Sn₂O₄, Zn at 1.2 Å, Zn₂O₄ at 2.2 Å, the search's own cells rank 0.39 J/m² behind in the same DFT, and that pair was taken no further"], "bonding": "shortest distance across 2.27 Å (P–Zn, the film's atom first); contacts within 1.17 times their covalent radii and 0.7 Å of both atoms' shortest: P–Zn 5.4 per nm² at 2.27–2.36 Å, La–O 5.4 per nm² at 2.48–2.87 Å, La–Zn 2.7 per nm² at 3.29 Å", "structure": {"cell_A": [[5.984, 0.0, 0.0], [0.0, 6.236, 0.0], [0.0, 0.0, 61.44]], "symbols": "O O Sn Sn O O Zn O O Zn Zn O O Zn O O Sn Sn O O Zn O O Zn Zn O O Zn O O Sn Sn O O Zn O O Zn Zn O O Zn O O Sn Sn O O Zn O O Zn Zn O O Zn O O Sn Sn O O Zn O O Zn Zn O O Zn O O Sn Sn O O Zn O O Zn Zn O O Zn La P La P La P La P La P La P La P La P La P La P La P La P La P La P La P La P", "substrate_atoms": 84, "positions_from_the_learned_potential_A": [[4.64, 4.68, 6.93], [1.34, 4.68, 6.93], [5.98, 6.23, 7.14], [5.98, 3.12, 7.14], [1.32, 1.56, 7.0], [4.66, 1.56, 6.99], [2.99, 4.67, 8.11], [5.98, 0.1, 9.15], [5.98, 3.01, 9.15], [1.52, 1.56, 9.14], [4.45, 1.56, 9.14], [2.99, 3.03, 9.26], [2.99, 0.08, 9.26], [5.98, 4.68, 10.18], [1.6, 1.56, 11.31], [4.38, 1.56, 11.31], [2.99, 3.12, 11.31], [2.99, 6.24, 11.31], [4.38, 4.68, 11.35], [1.6, 4.68, 11.36], [0.0, 1.56, 12.54], [2.99, 3.22, 13.35], [2.99, 6.13, 13.35], [4.49, 4.68, 13.48], [1.5, 4.68, 13.48], [0.0, 6.13, 13.61], [0.0, 3.22, 13.61], [2.99, 1.56, 14.42], [4.59, 4.68, 15.64], [1.4, 4.68, 15.64], [0.0, 0.0, 15.65], [0.0, 3.12, 15.65], [1.4, 1.56, 15.65], [4.59, 1.56, 15.65], [2.99, 4.68, 16.87], [0.0, 0.11, 17.68], [0.0, 3.01, 17.68], [1.5, 1.56, 17.81], [4.49, 1.56, 17.81], [2.99, 3.01, 17.94], [2.99, 0.11, 17.94], [0.0, 4.68, 18.75], [1.59, 1.56, 19.97], [4.39, 1.56, 19.97], [2.99, 3.12, 19.98], [2.99, 0.0, 19.98], [4.39, 4.68, 19.98], [1.59, 4.68, 19.98], [0.0, 1.56, 21.2], [2.99, 3.22, 22.01], [2.99, 6.13, 22.01], [4.49, 4.68, 22.14], [1.5, 4.68, 22.14], [0.0, 6.13, 22.27], [0.0, 3.22, 22.27], [2.99, 1.56, 23.08], [4.59, 4.68, 24.3], [1.4, 4.68, 24.3], [0.0, 0.0, 24.31], [0.0, 3.12, 24.31], [1.4, 1.56, 24.31], [4.59, 1.56, 24.31], [2.99, 4.68, 25.53], [0.01, 0.12, 26.35], [0.01, 3.0, 26.34], [1.53, 1.55, 26.43], [4.48, 1.57, 26.46], [2.99, 3.02, 26.62], [3.0, 0.09, 26.62], [0.05, 4.67, 27.32], [1.6, 1.56, 28.6], [4.35, 1.57, 28.63], [2.94, 3.15, 28.65], [2.99, 6.22, 28.66], [4.44, 4.66, 28.6], [1.57, 4.69, 28.67], [0.03, 1.22, 29.68], [3.09, 3.42, 30.7], [3.03, 0.09, 30.7], [5.15, 4.34, 30.43], [1.77, 4.91, 31.32], [0.07, 5.96, 30.97], [5.76, 2.59, 31.09], [3.86, 1.72, 31.44], [4.03, 1.46, 54.45], [4.03, 4.57, 54.51], [4.02, 4.57, 51.52], [4.02, 1.45, 51.54], [4.02, 1.45, 48.54], [4.02, 4.56, 48.54], [4.02, 4.56, 45.51], [4.02, 1.45, 45.51], [4.02, 1.45, 42.49], [4.02, 4.56, 42.49], [4.02, 4.56, 39.46], [4.02, 1.45, 39.46], [4.01, 1.45, 36.5], [4.04, 4.57, 36.44], [4.07, 4.57, 33.54], [3.91, 1.44, 33.69], [1.03, 4.57, 54.45], [1.03, 1.45, 54.51], [1.03, 1.45, 51.52], [1.03, 4.57, 51.54], [1.03, 4.56, 48.54], [1.03, 1.45, 48.54], [1.03, 1.45, 45.51], [1.03, 4.56, 45.51], [1.03, 4.56, 42.49], [1.03, 1.45, 42.49], [1.03, 1.45, 39.46], [1.03, 4.56, 39.46], [1.05, 4.57, 36.46], [1.0, 1.45, 36.46], [0.83, 1.45, 32.96], [1.17, 4.53, 33.57]], "relaxed_positions_A": [[4.64, 4.68, 6.93], [1.34, 4.68, 6.93], [5.98, 6.23, 7.14], [5.98, 3.12, 7.14], [1.32, 1.56, 7.0], [4.66, 1.56, 6.99], [2.99, 4.67, 8.11], [5.98, 0.1, 9.15], [5.98, 3.01, 9.15], [1.52, 1.56, 9.14], [4.45, 1.56, 9.14], [2.99, 3.03, 9.26], [2.99, 0.08, 9.26], [5.98, 4.68, 10.18], [1.6, 1.56, 11.31], [4.38, 1.56, 11.31], [2.99, 3.12, 11.31], [2.99, 6.24, 11.31], [4.38, 4.68, 11.35], [1.6, 4.68, 11.36], [0.0, 1.56, 12.54], [2.99, 3.22, 13.35], [2.99, 6.13, 13.35], [4.49, 4.68, 13.48], [1.5, 4.68, 13.48], [0.0, 6.13, 13.61], [0.0, 3.22, 13.61], [2.99, 1.56, 14.42], [4.59, 4.68, 15.64], [1.4, 4.68, 15.64], [0.0, 0.0, 15.65], [0.0, 3.12, 15.65], [1.4, 1.56, 15.65], [4.59, 1.56, 15.65], [2.99, 4.68, 16.87], [0.0, 0.11, 17.68], [0.0, 3.01, 17.68], [1.5, 1.56, 17.81], [4.49, 1.56, 17.81], [2.99, 3.01, 17.94], [2.99, 0.11, 17.94], [0.0, 4.68, 18.75], [1.59, 1.56, 19.97], [4.39, 1.56, 19.97], [2.99, 3.12, 19.98], [2.99, 0.0, 19.98], [4.39, 4.68, 19.98], [1.59, 4.68, 19.98], [0.0, 1.56, 21.2], [2.99, 3.22, 22.01], [2.99, 6.13, 22.01], [4.49, 4.68, 22.14], [1.5, 4.68, 22.14], [0.0, 6.13, 22.27], [0.0, 3.22, 22.27], [2.99, 1.56, 23.08], [4.59, 4.68, 24.3], [1.4, 4.68, 24.3], [0.0, 0.0, 24.31], [0.0, 3.12, 24.31], [1.4, 1.56, 24.31], [4.59, 1.56, 24.31], [2.99, 4.68, 25.53], [0.01, 0.12, 26.34], [0.01, 3.0, 26.33], [1.53, 1.55, 26.44], [4.48, 1.57, 26.48], [2.99, 3.02, 26.61], [3.01, 0.09, 26.62], [0.05, 4.67, 27.34], [1.6, 1.55, 28.59], [4.36, 1.56, 28.63], [2.94, 3.15, 28.65], [3.0, 6.21, 28.66], [4.43, 4.65, 28.59], [1.58, 4.69, 28.64], [0.05, 1.22, 29.71], [3.11, 3.42, 30.69], [3.01, 0.08, 30.68], [5.14, 4.32, 30.42], [1.74, 4.91, 31.3], [0.03, 5.94, 30.96], [5.76, 2.59, 31.11], [3.88, 1.7, 31.43], [4.02, 1.49, 54.48], [4.02, 4.61, 54.54], [4.02, 4.61, 51.55], [4.02, 1.49, 51.58], [4.02, 1.48, 48.57], [4.02, 4.6, 48.57], [4.02, 4.6, 45.55], [4.02, 1.48, 45.55], [4.02, 1.48, 42.52], [4.02, 4.6, 42.52], [4.02, 4.6, 39.49], [4.02, 1.48, 39.49], [4.01, 1.48, 36.51], [4.04, 4.6, 36.44], [4.06, 4.61, 33.52], [3.88, 1.46, 33.69], [1.03, 4.61, 54.48], [1.03, 1.49, 54.54], [1.03, 1.49, 51.55], [1.03, 4.61, 51.58], [1.03, 4.6, 48.57], [1.03, 1.48, 48.57], [1.03, 1.48, 45.55], [1.03, 4.6, 45.55], [1.03, 4.6, 42.52], [1.03, 1.48, 42.52], [1.03, 1.48, 39.49], [1.03, 4.6, 39.49], [1.04, 4.6, 36.48], [0.99, 1.48, 36.46], [0.84, 1.49, 33.06], [1.16, 4.57, 33.57]], "largest_force_eV_per_A": 0.047}, "notes_on_the_results": {"warnings": ["The slab of Zn₂SnO₄ carries a field, by which its levels are put 0.19 eV lower at the interface than in its middle. The values are less sure for that.", "r²SCAN all but closes LaP's gap, so its edges are less sure.", "In r²SCAN's narrower gaps the two crystals' bands overlap, so charge that passes between them may make the offsets too small.", "Alone, the slab of Zn₂SnO₄ has rearranged, moving an atom of Zn by 2.3 Å. Its bare levels are that slab's, and the work is measured against it.", "The method joins the film to the table's slab again only where under 0.5 J/m² of work is left, so this joined cell is the search's own, and may not be the lowest. A lower one would have a higher work, and could have another line-up and dipole.", "The comparison with measurements had each search's own bare slabs and joined cell, so it doesn't test a work that is found this way.", "The comparison with measurements had no search of the whole zone, and took every spin–orbit shift from r²SCAN, so it doesn't test how the edges of LaP are found here."]}, "run_times": ["structure search with the learned potential PET-MAD and D3 (116 atoms): 217 s on 16 vCPUs (Intel Xeon).", "r²SCAN+rVV10 potentials and edges of a bulk crystal in our DFT code, 2 runs (2 to 14 atoms): 5 to 10 s each on 16 vCPUs (AMD EPYC).", "HSE06 band edges of a bulk crystal in our DFT code, 2 runs (2 to 14 atoms): 6 to 15 s each on 16 vCPUs (AMD EPYC).", "r²SCAN+rVV10 relaxation of a slab in our DFT code, 5 runs (32 to 116 atoms): 43 to 744 s each on 16 vCPUs (Intel Xeon).", "r²SCAN+rVV10 single point of a slab in our DFT code, 5 runs (32 to 116 atoms): 22 to 182 s each on 16 vCPUs (Intel Xeon).", "r²SCAN+rVV10 single point of the table's slab in our DFT code (84 atoms): 36 s on 16 vCPUs (AMD EPYC).", "HSE06 band edges of Zn₂SnO₄, at listed points and over the zone, in our DFT code (14 atoms): 13 s on 16 vCPUs (Intel Xeon).", "HSE06 band edges of LaP, at listed points and over the zone, in our DFT code (2 atoms): 10 s on 16 vCPUs (AMD EPYC).", "HSE06 band edges of LaP over the zone, without and with spin–orbit coupling, each started from r²SCAN, in our DFT code (2 atoms): 48 s on 16 vCPUs (Intel Xeon)."]}